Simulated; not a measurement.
{"property": "wetting of a surface by a metal: the energies of its first pseudomorphic layers", "metal": "Cu", "substrate": "Al(110)", "series": ["Whole layers on Al(110), by the metal", "Whole layers of Cu, by the substrate"], "slab": "The slab was cut from the bulk crystal, and its lowest 3 atoms are held. Its cell has 11 atoms.", "method": "Plane-wave PAW DFT, with a dipole correction, a 17×12 k-mesh shifted off Γ and 0.15 eV of Gaussian smearing, from which the energies are extrapolated to none. r²SCAN+rVV10 (cutoff 450 eV) chose the structures. PBEsol (420 eV), rev-vdW-DF2 (420 eV) and RPBE (420 eV) relaxed those again wherever they give a value, with no wider search. Each of these has its own lattice constant. In the DFT code each final energy had a search for lower electronic states with collinear spins, which doesn't try every magnetic order. There is no spin–orbit, zero-point or thermal term, and no vibrations were calculated. The free atom is in each method's lowest state, which needn't be the real atom's.", "search": "Each layer has one atom in the face's smallest cell. It was relaxed from each deep hollow of the best stack so far. The stacks of two and three were also built whole on the clean slab, with each layer in either of its two deepest places, and relaxed. Each method then relaxed the best again from a shifted start with no symmetry, while the other places may be saddles. The buried layer began as the first, with its atom and the substrate's top one swapped. The face's smallest cell allows nothing with a longer period, such as a slightly denser or looser layer, a dislocation, a ripple, or an alloy or antiferromagnetic order within a layer, any of which could lie lower. The clean face is unreconstructed too, which favours wetting where the real one reconstructs.", "definitions": "A layer's energy is the best stack's with it less the best without it, for each atom, over the unstrained bulk metal. If the first is negative, a whole layer is lower than large islands on this bare surface, so the metal wets it in equilibrium. If it's positive, this pseudomorphic layer alone doesn't wet.", "known_errors": "This method missed our own mark against measurements. In r²SCAN+rVV10 the first layer's sign gave the observed growth in 29 of 35 pairs, and wrongly said 'wets' in 1 and 'does not wet' in 5, while guessing that metals alone are wetted gets 29. Most of the latter misses are cobalt's. Real growth needn't be in equilibrium, and no nitride or carbide was among those pairs. On twelve of their own faces, metals' layers, which should be zero, were within 0.04 eV of it (about 1% of their cohesive energies). The smallest cell can hold a layer that isn't stable. ", "doubts": ["Some of these results are doubtful; see the notes after them."], "layers'_energies_over_the_bulk_metal_eV": {"layer 1": {"r²SCAN+rVV10": -0.05, "PBEsol": -0.11, "rev-vdW-DF2": -0.1, "RPBE": -0.21}, "layer 2": {"r²SCAN+rVV10": 0.45, "PBEsol": 0.41, "rev-vdW-DF2": 0.38, "RPBE": 0.3}, "layer 3": {"r²SCAN+rVV10": -0.14, "PBEsol": -0.15, "rev-vdW-DF2": -0.13, "RPBE": -0.12}}, "agreement_on_the_sign": {"layer 1": "all 4 methods agree", "layer 2": "all 4 methods agree", "layer 3": "all 4 methods agree"}, "first_layer's_change_of_the_surface_energy_J_per_m2": {"r²SCAN+rVV10": -0.07, "PBEsol": -0.15, "rev-vdW-DF2": -0.14, "RPBE": -0.29}, "first_layer's_binding_against_free_atoms_eV": {"r²SCAN+rVV10": 4.19, "PBEsol": 4.18, "rev-vdW-DF2": 3.7, "RPBE": 3.25}, "first_layer_buried_under_the_substrate's_top_layer_over_lying_on_it_eV": {"r²SCAN+rVV10": 0.05, "PBEsol": 0.12, "rev-vdW-DF2": 0.1, "RPBE": 0.15}, "free_atom's_unpaired_electrons": {"r²SCAN+rVV10": 1.0, "PBEsol": 1.0, "rev-vdW-DF2": 1.0, "RPBE": 1.0}, "bulk_metal_cohesive_energy_eV": {"r²SCAN+rVV10": 4.14, "PBEsol": 4.08, "rev-vdW-DF2": 3.6, "RPBE": 3.04}, "in_r²SCAN+rVV10": {"surface_cell_ang": [[2.821, 0.0], [0.0, 3.99]], "bulk_metal": "fcc, with a = 3.561 Å", "principal_strains_of_the_layers_percent": {"against its own fcc (110)": [12.0, 12.0]}, "clean_slab": {"work_function_eV": 4.1}, "with 1 layer": {"neighbours_beneath_from_the_first_layer_up": ["1 Al at 2.40 Å and 4 Al at 2.54 Å, and straight above Al at a depth of 2.40 Å"], "Hirshfeld_moments_from_the_first_layer_up_muB": [0.0], "top_layer's_d_band_centre_within_-10_to_8_eV_of_the_Fermi_level_eV": -3.22, "work_function_eV": 4.56, "atoms_ang": ["Al 0.000 0.000 2.000", "Al 1.410 1.995 3.410", "Al 0.000 0.000 4.821", "Al 1.410 1.995 6.215", "Al 0.000 0.000 7.647", "Al 1.410 1.995 9.072", "Al 0.000 0.000 10.503", "Al 1.410 1.995 11.889", "Al 0.000 0.000 13.342", "Al 1.410 1.995 14.670", "Al 0.000 0.000 16.388", "Cu 1.410 1.995 17.075"]}, "with 2 layers": {"neighbours_beneath_from_the_first_layer_up": ["2 Al at 2.48 Å", "2 Al at 2.45 Å and 4 Cu at 2.50 Å"], "best_stack_grown_layer_by_layer_over_this_one_eV": 0.14, "bader_charges_from_the_first_layer_up_e": [-0.4, -0.39], "Hirshfeld_moments_from_the_first_layer_up_muB": [0.0, 0.0], "top_layer's_d_band_centre_within_-10_to_8_eV_of_the_Fermi_level_eV": -2.85, "work_function_eV": 4.62, "atoms_ang": ["Al 0.000 0.000 2.000", "Al 1.410 1.995 3.410", "Al 0.000 0.000 4.821", "Al 1.410 1.995 6.216", "Al 0.000 0.000 7.640", "Al 1.410 1.995 9.068", "Al 0.000 0.000 10.466", "Al 1.410 1.995 11.902", "Al 0.000 0.000 13.270", "Al 1.410 1.995 14.766", "Al 0.000 0.000 16.016", "Cu 0.000 1.995 17.497", "Cu 1.410 3.990 18.018"]}, "with 3 layers": {"neighbours_beneath_from_the_first_layer_up": ["1 Al at 2.41 Å and 4 Al at 2.56 Å, and straight above Al at a depth of 2.41 Å", "2 Cu at 2.49 Å and 2 Al at 2.66 Å", "2 Cu at 2.44 Å and 4 Cu at 2.49 Å"], "Hirshfeld_moments_from_the_first_layer_up_muB": [0.0, 0.0, 0.0], "top_layer's_d_band_centre_within_-10_to_8_eV_of_the_Fermi_level_eV": -2.43, "work_function_eV": 4.76, "atoms_ang": ["Al 0.000 0.000 2.000", "Al 1.410 1.995 3.410", "Al 0.000 0.000 4.821", "Al 1.410 1.995 6.216", "Al 0.000 0.000 7.644", "Al 1.410 1.995 9.064", "Al 0.000 0.000 10.491", "Al 1.410 1.995 11.881", "Al 0.000 0.000 13.332", "Al 1.410 1.995 14.663", "Al 0.000 0.000 16.308", "Cu 1.410 1.995 17.077", "Cu 1.410 3.990 18.562", "Cu 2.821 5.984 19.063"]}, "with the buried layer": {"top_atoms_ang": ["Al 0.000 0.000 13.293", "Al 1.410 1.995 14.679", "Cu 0.000 0.000 15.968", "Al 1.410 1.995 17.292"]}}, "notes_on_the_results": {"doubts": ["In r²SCAN+rVV10's stack of 2, the two layers differ in height by only 0.52 Å, and so are really one denser, buckled layer. The misfit strain of the open face doesn't describe it, and an energy that uses this stack includes that change of structure.", "In r²SCAN+rVV10's stack of 3, the upper two layers differ in height by only 0.50 Å, and so are really one denser, buckled layer. The misfit strain of the open face doesn't describe it, and an energy that uses this stack includes that change of structure.", "Under the stack of 1 an atom of the substrate moved by 0.4 Å in PBEsol and 0.4 Å in rev-vdW-DF2, so the energy there includes a change of the substrate itself."]}, "run_times": ["r²SCAN+rVV10 relaxation of a bulk metal in the DFT code, 2 runs (1 atoms): 7 to 8 s each on 8 vCPUs (AMD EPYC).", "r²SCAN+rVV10 relaxation of a clean slab (11 atoms): 31 s on 16 vCPUs (AMD EPYC).", "r²SCAN+rVV10 relaxation of whole layers, with the search for lower states, in the DFT code, 16 runs (12 to 14 atoms): 80 to 649 s each on 8 vCPUs (AMD EPYC, AMD EPYC 9755, Intel Xeon).", "r²SCAN+rVV10 relaxation of whole layers from a shifted start, with no symmetry, in the DFT code, 6 runs (12 to 14 atoms): 44 to 164 s each on 8 vCPUs (AMD EPYC, Intel Xeon).", "PBEsol relaxation of a bulk metal in the DFT code, 2 runs (1 atoms): 5 to 7 s each on 8 vCPUs (AMD EPYC).", "PBEsol relaxation of a clean slab (11 atoms): 8 s on 16 vCPUs (AMD EPYC).", "PBEsol relaxation of whole layers, with the search for lower states, in the DFT code, 5 runs (12 to 14 atoms): 35 to 74 s each on 8 vCPUs (AMD EPYC, AMD EPYC 9755).", "PBEsol relaxation of whole layers from a shifted start, with no symmetry, in the DFT code, 5 runs (12 to 14 atoms): 25 to 52 s each on 8 vCPUs (AMD EPYC, Intel Xeon).", "rev-vdW-DF2 relaxation of a bulk metal in the DFT code, 2 runs (1 atoms): 6 to 8 s each on 8 vCPUs (AMD EPYC).", "rev-vdW-DF2 relaxation of a clean slab (11 atoms): 10 s on 16 vCPUs (AMD EPYC).", "rev-vdW-DF2 relaxation of whole layers, with the search for lower states, in the DFT code, 5 runs (12 to 14 atoms): 43 to 49 s each on 8 vCPUs (AMD EPYC).", "rev-vdW-DF2 relaxation of whole layers from a shifted start, with no symmetry, in the DFT code, 5 runs (12 to 14 atoms): 28 to 58 s each on 8 vCPUs (AMD EPYC, Intel Xeon).", "RPBE relaxation of a bulk metal in the DFT code, 2 runs (1 atoms): 6 s each on 8 vCPUs (AMD EPYC).", "RPBE relaxation of a clean slab (11 atoms): 8 s on 16 vCPUs (AMD EPYC).", "RPBE relaxation of whole layers, with the search for lower states, in the DFT code, 5 runs (12 to 14 atoms): 31 to 45 s each on 8 vCPUs (AMD EPYC).", "RPBE relaxation of whole layers from a shifted start, with no symmetry, in the DFT code, 5 runs (12 to 14 atoms): 22 to 108 s each on 8 vCPUs (AMD EPYC, Intel Xeon).", "r²SCAN+rVV10 single point of a clean slab, with the search for lower states, in the DFT code (11 atoms): 29 s on 16 vCPUs (AMD EPYC).", "r²SCAN+rVV10 states of a free atom in the DFT code (1 atoms): 31 s on 8 vCPUs (AMD EPYC).", "PBEsol single point of a clean slab, with the search for lower states, in the DFT code (11 atoms): 23 s on 16 vCPUs (AMD EPYC).", "PBEsol states of a free atom in the DFT code (1 atoms): 11 s on 8 vCPUs (AMD EPYC).", "rev-vdW-DF2 single point of a clean slab, with the search for lower states, in the DFT code (11 atoms): 26 s on 16 vCPUs (AMD EPYC).", "rev-vdW-DF2 states of a free atom in the DFT code (1 atoms): 23 s on 8 vCPUs (AMD EPYC).", "RPBE single point of a clean slab, with the search for lower states, in the DFT code (11 atoms): 24 s on 16 vCPUs (AMD EPYC).", "RPBE states of a free atom in the DFT code (1 atoms): 11 s on 8 vCPUs (AMD EPYC)."]}